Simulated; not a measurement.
{"solid": "Co2Zn11", "about": "A crystal that was tested as a rival to conductors in their atomic layer deposition. It may be unstable, or no solid at these temperatures. It was relaxed from a database's structure, with no shaking. No other forms were searched, so this needn't be the lowest or the usual one.", "method": "Plane-wave PAW DFT, with no Hubbard U or spin–orbit coupling. rev-vdW-DF2 made the structures, and the other functionals are single points on those. Each energy had a search for lower electronic states, and is extrapolated to no smearing. optB88-vdW is close kin to rev-vdW-DF2, so their agreement shows little, and RPBE has no dispersion, which leaves layered and molecular crystals strained or unbound. Every functional's thermal terms come from rev-vdW-DF2's harmonic phonons (by phonopy), at a fixed volume, with no electronic, magnetic or configurational entropy. Melting, sublimation and other changes of phase are ignored.", "lab_check": "This sort of solid hasn't been checked against measurements here.", "formation_in_eV_an_atom": {"from": "solid Co and solid Zn", "static_energy": {"rev-vdW-DF2": -0.085, "r²SCAN+rVV10": -0.075, "optB88-vdW": -0.079, "RPBE": -0.069}, "agreement_on_that": "The methods agree on the sign, and range over 0.02 eV an atom, or 21% of their mean.", "enthalpy_at_298_K": {"rev-vdW-DF2": -0.085, "r²SCAN+rVV10": -0.074, "optB88-vdW": -0.078, "RPBE": -0.068}, "free_energy_at_200_°C": {"rev-vdW-DF2": -0.066, "r²SCAN+rVV10": -0.056, "optB88-vdW": -0.06, "RPBE": -0.05}, "free_energy_at_300_°C": {"rev-vdW-DF2": -0.062, "r²SCAN+rVV10": -0.052, "optB88-vdW": -0.056, "RPBE": -0.046}, "free_energy_at_400_°C": {"rev-vdW-DF2": -0.058, "r²SCAN+rVV10": -0.048, "optB88-vdW": -0.052, "RPBE": -0.042}}, "in_rev-vdW-DF2": {"space_group": "I-43m (217)", "volume_in_Å³_an_atom": 13.56, "shortest_distances_in_Å": {"Co–Zn": 2.514, "Zn–Zn": 2.582}, "structure": {"cell": {"a_Å": 7.709, "b_Å": 7.709, "c_Å": 7.709, "alpha": 109.471, "beta": 109.471, "gamma": 109.471}, "fractional_positions": "Zn 0.6453 0.6453 0.0000; Zn 0.3547 0.0000 0.3547; Zn 0.0000 0.6453 0.6453; Zn 0.6453 0.0000 0.6453; Zn 0.0000 0.3547 0.3547; Zn 0.3547 0.3547 0.0000; Zn 0.7932 0.7932 0.7932; Zn 0.0000 0.0000 0.2068; Zn 0.2068 0.0000 0.0000; Zn 0.0000 0.2068 0.0000; Zn 0.2568 0.6094 0.2568; Zn 0.0000 0.3526 0.7432; Zn 0.7432 0.3526 0.0000; Zn 0.3526 0.0000 0.7432; Zn 0.6094 0.2568 0.2568; Zn 0.3526 0.7432 0.0000; Zn 0.7432 0.0000 0.3526; Zn 0.0000 0.7432 0.3526; Zn 0.2568 0.2568 0.6094; Zn 0.6474 0.3906 0.6474; Zn 0.3906 0.6474 0.6474; Zn 0.6474 0.6474 0.3906; Co 0.0000 0.6567 0.0000; Co 0.6567 0.0000 0.0000; Co 0.0000 0.0000 0.6567; Co 0.3433 0.3433 0.3433"}, "phonons": {"atoms_in_the_supercell": 52, "highest_in_cm⁻¹_with_no_LO–TO_splitting": 236, "zero_point_energy_in_eV_an_atom": 0.027, "entropy_at_298_K_in_J/K_a_mole_of_formula_units": 476.9}}, "moments_in_μB": {"rev-vdW-DF2": {"largest_on_an_atom": 0.26, "net_a_formula_unit": 0.57}, "r²SCAN+rVV10": {"largest_on_an_atom": 0.84, "net_a_formula_unit": 1.38}, "optB88-vdW": {"largest_on_an_atom": 0.24, "net_a_formula_unit": 0.52}, "RPBE": {"largest_on_an_atom": 0.38, "net_a_formula_unit": 0.79}}, "doubts": ["Only collinear magnetic orders that fit this cell were searched."], "run_times": ["rev-vdW-DF2 relaxation of a crystal (26 atoms): 14 s on 16 vCPUs (AMD EPYC).", "rev-vdW-DF2 single point, with a search for lower electronic states (26 atoms): 70 s on 16 vCPUs (AMD EPYC).", "r²SCAN+rVV10 single point, with a search for lower electronic states (26 atoms): 200 s on 16 vCPUs (AMD EPYC).", "optB88-vdW single point, with a search for lower electronic states (26 atoms): 32 s on 16 vCPUs (AMD EPYC).", "RPBE single point, with a search for lower electronic states (26 atoms): 29 s on 16 vCPUs (AMD EPYC).", "rev-vdW-DF2 forces for phonopy's finite displacements, in the DFT code (52 atoms): 327 s on 16 vCPUs (AMD EPYC)."]}